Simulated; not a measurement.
{"series": "Interstitials at the coherent twin boundary on (1 1 1) in zinc-blende SiC", "what_changes": "the guest", "about": "These values are gathered from the members' own records, and the series may have further members that aren't given here. A pair of members is compared in the methods that have both. The methods disagree on it if two put it in opposite orders, each by more than any stated margin, and it's otherwise too close to tell if one is within that margin. Signs are counted likewise. A percentage is null where the mean size is within the margin. Agreement between methods doesn't show that they're right.", "quantities": [{"quantity": "the segregation energy on the lowest site found in the fault's own layers, in eV", "methods_and_checks": [{"for": ["interstitial H, at a charge of +1", "interstitial Li, at a charge of +1", "interstitial Na, at a charge of +1", "interstitial Cu, at a charge of +1"], "about": "Each energy is against a site far from the fault, and is negative where the fault binds the guest. The fault is polar: in r²SCAN an electron's potential energy steps by +0.128 eV across it, as the height rises towards the cation face. So a positive guest lies 0.128 eV higher anywhere below the fault, until free carriers screen the step. Its energies are shifted to count from the crystal on the other side, with the repeated cell's own field taken out. Every method takes r²SCAN's step, so they agree more than they otherwise would. r²SCAN relaxed a member in the DFT code, with plane waves and PAW, and any other functional is a single point on that structure, scaled to its own volume but for HSE06 and TASK. No segregation energy has been checked against a measurement."}, {"for": ["interstitial He, neutral"], "about": "Each energy is against a site far from the fault, and is negative where the fault binds the guest. r²SCAN relaxed a member in the DFT code, with plane waves and PAW, and any other functional is a single point on that structure, scaled to its own volume but for HSE06 and TASK. No segregation energy has been checked against a measurement."}], "members": [{"member": "interstitial H, at a charge of +1", "r2SCAN": 0.043, "HSE06": 0.046, "PBEsol": 0.039}, {"member": "interstitial He, neutral", "r2SCAN": -0.569, "HSE06": -0.557, "PBEsol": -0.533}, {"member": "interstitial Li, at a charge of +1", "r2SCAN": 0.119, "HSE06": 0.122, "PBEsol": 0.121}, {"member": "interstitial Na, at a charge of +1", "r2SCAN": -1.281, "HSE06": -1.265, "PBEsol": -1.215}, {"member": "interstitial Cu, at a charge of +1", "r2SCAN": 0.123, "HSE06": 0.124, "PBEsol": 0.128}], "agreement": {"margin": 0.01, "all methods": {"on_each_member's_sign": {"agree": 5, "disagree": 0}, "on_each_pair's_order": {"agree": 9, "disagree": 0, "too_close_to_tell": 1}}, "HSE06 against r2SCAN": {"on_each_member's_sign": {"agree": 5, "disagree": 0}, "on_each_pair's_order": {"agree": 9, "disagree": 0, "too_close_to_tell": 1}, "mean_difference": 0.007, "mean_absolute_difference_as_percent_of_the_mean_size": 1.6, "mean_absolute_difference_in_changes_between_members_as_percent_of_their_mean_size": 1.1}, "PBEsol against r2SCAN": {"on_each_member's_sign": {"agree": 5, "disagree": 0}, "on_each_pair's_order": {"agree": 9, "disagree": 0, "too_close_to_tell": 1}, "mean_difference": 0.021, "mean_absolute_difference_as_percent_of_the_mean_size": 5.3, "mean_absolute_difference_in_changes_between_members_as_percent_of_their_mean_size": 5.0}}}]}